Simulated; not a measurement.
{"series": "Pairs of In on a site of Si with a defect on a site of Si in silicon, at the charge 0", "what_changes": "the partner", "about": "These values are gathered from the members' own records, and the series may have further members that aren't given here. A pair of members is compared in the methods that have both. The methods disagree on it if two put it in opposite orders, each by more than any stated margin, and it's otherwise too close to tell if one is within that margin. Signs are counted likewise. A percentage is null where the mean size is within the margin. Agreement between methods doesn't show that they're right.", "quantities": [{"quantity": "the relaxation volume, in Å³", "methods_and_checks": ["Plane-wave PAW DFT, from supercells' stresses, with each method on its own lattice. Against measurements, and as a share of their mean size, HSE06 missed the volumes of 12 dopants in Si, Ge, GaAs and diamond by 20% on average, the pressure shifts of 16 levels in Si, Ge, GaAs and InP by 19%, and the traceless dipoles of 6 defects in Si and diamond by 26%, with every clear sign right. Most of those levels' shifts are largely the band's own. No other host was checked, and so no oxide or nitride."], "members": [{"member": "Al on a site of Si", "HSE06": 17.5, "DD-r²SCAN": 17.1, "r²SCAN": 17.0}, {"member": "As on a site of Si", "HSE06": 13.6, "DD-r²SCAN": 13.4, "r²SCAN": 13.6}, {"member": "Au on a site of Si", "HSE06": 14.7, "DD-r²SCAN": 14.3, "r²SCAN": 14.2}, {"member": "B on a site of Si", "HSE06": -3.0, "DD-r²SCAN": -3.6, "r²SCAN": -4.1}, {"member": "Bi on a site of Si", "HSE06": 25.8, "DD-r²SCAN": 25.9, "r²SCAN": 26.2}, {"member": "C on a site of Si", "HSE06": -12.3, "DD-r²SCAN": -12.1, "r²SCAN": -12.1}, {"member": "Ga on a site of Si", "HSE06": 16.2, "DD-r²SCAN": 15.3, "r²SCAN": 15.0}, {"member": "In on a site of Si", "HSE06": 23.1, "DD-r²SCAN": 22.6, "r²SCAN": 22.6}, {"member": "N on a site of Si", "HSE06": -14.0, "DD-r²SCAN": -13.7, "r²SCAN": -13.5}, {"member": "Pt on a site of Si", "HSE06": 10.3, "DD-r²SCAN": 10.1, "r²SCAN": 10.3}, {"member": "S on a site of Si", "HSE06": 9.8, "DD-r²SCAN": 9.9, "r²SCAN": 10.0}, {"member": "Sb on a site of Si", "HSE06": 22.6, "DD-r²SCAN": 22.6, "r²SCAN": 22.8}, {"member": "Se on a site of Si", "HSE06": 15.3, "DD-r²SCAN": 15.3, "r²SCAN": 15.4}, {"member": "Te on a site of Si", "HSE06": 22.4, "DD-r²SCAN": 22.7, "r²SCAN": 22.8}, {"member": "Zn on a site of Si", "HSE06": 14.4, "DD-r²SCAN": 13.2, "r²SCAN": 12.8}, {"member": "a vacancy of Si", "HSE06": -12.0, "DD-r²SCAN": -11.7, "r²SCAN": -11.5}], "agreement": {"margin": 0.7, "all methods": {"on_each_member's_sign": {"agree": 16, "disagree": 0}, "on_each_pair's_order": {"agree": 110, "disagree": 1, "too_close_to_tell": 9}}, "DD-r²SCAN against HSE06": {"on_each_member's_sign": {"agree": 16, "disagree": 0}, "on_each_pair's_order": {"agree": 111, "disagree": 0, "too_close_to_tell": 9}, "mean_difference": -0.194, "mean_absolute_difference_as_percent_of_the_mean_size": 2.3, "mean_absolute_difference_in_changes_between_members_as_percent_of_their_mean_size": 3.5}, "r²SCAN against HSE06": {"on_each_member's_sign": {"agree": 16, "disagree": 0}, "on_each_pair's_order": {"agree": 110, "disagree": 1, "too_close_to_tell": 9}, "mean_difference": -0.181, "mean_absolute_difference_as_percent_of_the_mean_size": 3.2, "mean_absolute_difference_in_changes_between_members_as_percent_of_their_mean_size": 5.0}}}]}